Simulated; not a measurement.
{"property": "nucleation of a metal on a surface: a small cluster, flat against heaped", "metal": "Ir", "atoms": 2, "substrate": "Ti(0001)", "series": ["Ir clusters on Ti(0001), by the number of atoms", "Clusters of 2 atoms on Ti(0001), by the metal", "Clusters of 2 Ir atoms, by the substrate"], "slab": "The slab was cut from the bulk crystal, and its lowest 32 atoms are held. Its cell has 64 atoms.", "method": "Plane-wave PAW DFT, with a dipole correction, a 3×3 k-mesh and 0.15 eV of Gaussian smearing, from which the energies are extrapolated to none. PBEsol (cutoff 420 eV) chose the structures. r²SCAN+rVV10 (570 eV) and RPBE (420 eV) relaxed those again wherever they give a value, with no wider search. Each of these has its own lattice constant, with r²SCAN+rVV10's c/a. In the DFT code each final energy had a search for lower electronic states with collinear spins, which doesn't try every magnetic order. There is no spin–orbit, zero-point or thermal term, and no vibrations were calculated. The free atom is in each method's lowest state, which needn't be the real atom's.", "search": "The learned potentials PET-MAD-S v1.6.0 and PET-OMat-S v1.0.0 (with D3) relaxed 200 random, grown and altered starts, and any that split or came within 4.3 Å of its periodic image was dropped. PBEsol at 420 eV on a 2×2 k-mesh shifted off Γ began to relax 7 of their low structures, and went on with 4, of which 2 had the full settings. A potential also chose some of the relaxations' steps, but every structure here ends on DFT's own forces (at most 0.06 eV/Å, or 0.08 in the other relaxed methods).", "definitions": "A cluster is heaped if an atom sits on top of others, or stands over 1.2 Å above one and clearly further from the slab, so an upright one counts. Any other is called flat, and can be tilted, puckered or even three-dimensional. Either may be a saddle. One under which a bond of the slab has parted counts apart, as reacted. Reactions, alloying and defects weren't searched for. But for their difference, the energies are of the lower of flat and heaped, and a positive binding is a gain.", "known_errors": "This method missed our own marks against measurements. In r²SCAN+rVV10, dimers' binding on metals had a median error of 47% (0.09 eV; always guessing the measured median gives 34%), too strong in 6 of 14, with the right sign in 10 of 11 changes over 0.1 eV. Lone atoms' binding, nearly all on metals, had a median error of 26% (0.53 eV; always guessing the measured median gives 15%), too strong in 21 of 26, with the right sign in 48 of 62 changes over 0.1 eV. Whether the flat cluster of six is the lower gave the observed wetting in 50 of 59 pairs, and wrongly said 'wets' in 9 and 'does not wet' in 0, while guessing that metals alone are wetted gets 50. No nitride, silica or passivated face was among these. A search of twice the effort from another seed, on 25 random pairs of this sort, ended over 0.1 eV lower for 8 of 129 structures and as much higher for 1 (by at most 1.2 eV, or 11% of that one's binding against free atoms). It found 6 forms that the first hadn't, and missed 3. With a denser mesh (and a metal one layer thicker) or a wider sheet, the binding per atom of 12 clusters of four against free atoms moved by at most 0.09 eV (2%). Heaped less flat moved by at most 0.11 eV (10% of its mean size), but for one case whose new search missed the lowest heap, by 2.0 eV.", "doubts": ["Some of these results are doubtful; see the notes after them."], "energies_eV": {"binding per atom, against lone adatoms": {"PBEsol": -0.12, "r²SCAN+rVV10": 0.07}, "binding of the last atom, against a lone adatom": {"PBEsol": -0.24, "r²SCAN+rVV10": 0.14}, "energy per atom over the bulk metal": {"PBEsol": -0.75, "r²SCAN+rVV10": -0.53}, "binding per atom, against free atoms": {"PBEsol": 9.12, "r²SCAN+rVV10": 8.11}}, "agreement_on_the_sign": {"binding per atom, against lone adatoms": "the methods disagree"}, "changes_of_form": ["In RPBE the flat cluster fell apart."], "forms_not_found": {"heaped": "Of the heaped structures that PBEsol followed, 2 became flat."}, "structures_in_PBEsol": {"surface_cell_ang": [[11.6, 0.0], [5.8, 10.05]], "flat": {"shape": "a line", "raised_atoms": 0, "distances_between_neighbours_ang": [2.87], "each_atom's_nearest_in_the_slab_ang": ["Ti 2.31, Ti 2.41, Ti 2.42", "Ti 2.35, Ti 2.36, Ti 2.51"], "heights_over_the_clean_slab's_highest_atom_but_H_ang": [1.6, 1.66], "largest_move_of_a_slab_atom_but_H_ang": 0.27, "atoms'_Hirshfeld_moments_muB": [0.0, 0.0], "moment_of_the_cell_muB": 12.2, "work_function_eV": 4.44, "binding_within_the_cluster_lifted_off_and_frozen_eV": 2.8, "binding_of_that_frozen_cluster_to_the_slab_eV": 15.45, "distance_to_its_periodic_image_ang": 8.9, "atoms_from_its_middle_ang": ["Ir -1.02 -1.01 -0.03", "Ir 1.02 1.02 0.03"], "nearest_slab_atoms_ang": ["Ti -2.35 -0.35 -1.80", "Ti 2.06 2.16 -1.73", "Ti 0.60 -0.47 -1.76", "Ti -0.86 -2.88 -1.55", "Ti -0.77 1.99 -1.42", "Ti 3.37 -0.24 -1.43"]}}, "lone_adatom": {"binding_against_the_free_atom_eV": {"PBEsol": 9.24, "r²SCAN+rVV10": 8.04, "RPBE": 7.67}, "in_PBEsol": {"each_atom's_nearest_in_the_slab_ang": ["Ti 2.36, Ti 2.36, Ti 2.39"], "heights_over_the_clean_slab's_highest_atom_but_H_ang": [1.62], "largest_move_of_a_slab_atom_but_H_ang": 0.16, "atoms'_Hirshfeld_moments_muB": [0.0], "moment_of_the_cell_muB": 13.6, "work_function_eV": 4.43}}, "free_atom's_unpaired_electrons": {"PBEsol": 3.0, "r²SCAN+rVV10": 3.0, "RPBE": 3.0}, "bulk_metal_cohesive_energy_eV": {"PBEsol": 8.38, "r²SCAN+rVV10": 7.58, "RPBE": 6.53}, "clean_slab_in_PBEsol": {"work_function_eV": 4.47}, "notes_on_the_results": {"doubts": ["Under the lone adatom, the slab's own moment changed by -4 μB in PBEsol.", "Under the flat cluster, the slab's own moment changed by -5 μB in PBEsol.", "The program questioned the state or energy of the lone adatom in PBEsol (unconfirmed_state), the flat cluster in PBEsol (unconfirmed_state) and the clean slab in PBEsol (unconfirmed_state).", "The clean slab is magnetic in PBEsol, r²SCAN+rVV10 and RPBE, which may be an artefact, and the energies there include whatever of that magnetism the metal quenches."]}, "run_times": ["search for a cluster's structures on the learned potential PET-MAD-S v1.6.0, 2 runs (65 to 66 atoms): 183 to 650 s each on 8 vCPUs (AMD EPYC).", "search for a cluster's structures on the learned potential PET-OMat-S v1.0.0, 2 runs (65 to 66 atoms): 90 to 418 s each on 8 vCPUs (AMD EPYC, Intel Xeon).", "PBEsol points of a first look at a cluster (first steps chosen on PET-MAD-S v1.6.0, corrected to them), in the DFT code, 4 runs (65 to 66 atoms): 323 to 647 s each on 8 vCPUs (AMD EPYC, Intel Xeon).", "PBEsol points of a first look at a cluster (first steps chosen on PET-OMat-S v1.0.0, corrected to them), in the DFT code, 7 runs (65 to 66 atoms): 325 to 1,146 s each on 8 vCPUs (AMD EPYC, Intel Xeon).", "PBEsol points that relax a cluster (first steps chosen on PET-OMat-S v1.0.0, corrected to them), in the DFT code, 2 runs (66 atoms): 1,750 to 1,843 s each on 8 vCPUs (AMD EPYC).", "PBEsol points that relax a cluster, with the search for lower states (first steps chosen on PET-OMat-S v1.0.0, corrected to them), in the DFT code, 2 runs (66 atoms): 1,047 to 2,115 s each on 16 vCPUs (AMD EPYC, Intel Xeon).", "r²SCAN+rVV10 points that relax a cluster, with the search for lower states (first steps chosen on PET-OMat-S v1.0.0, corrected to them), in the DFT code (66 atoms): 951 s on 16 vCPUs (AMD EPYC).", "RPBE points that relax a cluster, with the search for lower states (first steps chosen on PET-OMat-S v1.0.0, corrected to them), in the DFT code (66 atoms): 725 s on 16 vCPUs (Intel Xeon).", "PBEsol single points of a cluster lifted off its slab, with the search for lower states, in the DFT code (2 atoms): 31 s on 8 vCPUs (AMD EPYC).", "r²SCAN+rVV10 relaxation of a bulk metal in the DFT code, 2 runs (1 to 2 atoms): 12 s each on 8 vCPUs (AMD EPYC).", "r²SCAN+rVV10 relaxation of a clean slab (64 atoms): 1,666 s on 16 vCPUs (AMD EPYC).", "PBEsol relaxation of a bulk metal in the DFT code, 2 runs (1 to 2 atoms): 8 to 9 s each on 8 vCPUs (AMD EPYC).", "PBEsol relaxation of a clean slab, 2 runs (64 atoms): 190 to 1,103 s each on 16 vCPUs (AMD EPYC).", "test of whether clusters break a slab's bonds, on the learned potential PET-MAD-S v1.6.0 (68 atoms): 269 s on 4 vCPUs (AMD EPYC).", "test of whether clusters break a slab's bonds, on the learned potential PET-OMat-S v1.0.0 (68 atoms): 162 s on 4 vCPUs (AMD EPYC).", "PBEsol points that relax a cluster, with the search for lower states (first steps chosen on PET-MAD-S v1.6.0, corrected to them), in the DFT code, 2 runs (65 atoms): 2,610 to 5,303 s each on 16 vCPUs (Intel Xeon).", "r²SCAN+rVV10 points that relax a cluster, with the search for lower states (first steps chosen on PET-MAD-S v1.6.0, corrected to them), in the DFT code (65 atoms): 1,790 s on 16 vCPUs (Intel Xeon).", "RPBE relaxation of a bulk metal in the DFT code, 2 runs (1 to 2 atoms): 9 s each on 8 vCPUs (AMD EPYC).", "RPBE relaxation of a clean slab, 2 runs (64 atoms): 91 to 288 s each on 16 vCPUs (AMD EPYC).", "RPBE points that relax a cluster, with the search for lower states (first steps chosen on PET-MAD-S v1.6.0, corrected to them), in the DFT code (65 atoms): 428 s on 16 vCPUs (AMD EPYC).", "PBEsol single point of a clean slab, with the search for lower states, in the DFT code (64 atoms): 1,028 s on 16 vCPUs (AMD EPYC).", "PBEsol states of a free atom in the DFT code (1 atoms): 30 s on 8 vCPUs (AMD EPYC).", "r²SCAN+rVV10 single point of a clean slab, with the search for lower states, in the DFT code (64 atoms): 736 s on 16 vCPUs (AMD EPYC).", "r²SCAN+rVV10 states of a free atom in the DFT code (1 atoms): 242 s on 8 vCPUs (AMD EPYC).", "RPBE single point of a clean slab, with the search for lower states, in the DFT code (64 atoms): 314 s on 16 vCPUs (AMD EPYC).", "RPBE states of a free atom in the DFT code (1 atoms): 49 s on 8 vCPUs (AMD EPYC)."]}